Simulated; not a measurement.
{"formula": "KScTe2O8", "space_group": "C2/c", "property": "orbital make-up of the electronic states", "method": {"name": "r²SCAN, with Löwdin's projections of the states", "program": "our DFT code", "known_error": "In our tests on 61 crystals, our DFT code and VASP agreed within 0.05 eV on a centre and 1 point on a share nine times in ten, but another choice of orbitals often changes a share by 10 to 60% of itself, and typically moves a centre by 0.1 eV, or by 0.3 for an early metal's d and 0.7 for a metal's p."}, "notes": ["Our DFT code projects the states on free atoms' orbitals, made orthogonal by Löwdin's method, and our own script averages over energy, so counts and shares are approximate.", "A shell's centre is the mean energy of the middle 80% of its filled states, over all its element's atoms, and its marks are the means around their 10% and 90% points. Its count includes its share of the bonds, so a formally empty shell has one too.", "What a shell has below the lowest energy that is counted, as in the 2s bands of N, O and F, is left out, so its count can be short.", "Energies are from the valence-band top, and states are counted down to −12 eV, or −17 for K 3p and Te 5s. A shell may have gaps between its marks, so its centre is a mean and needn't be a level. Weight in a distant band can pull a mark far out, and the centre too.", "The shares of the highest filled and the lowest empty state are means over any states that are degenerate with them. Those within 0.3 eV can differ, since a flatter band nearby can outweigh that state.", "The rest of the states lies in shells that aren't named, such as most elements' outer s, or in no orbital, as between the atoms. Most metals' empty p shells aren't projected on, so their neighbours' counts and shares take in part of that weight.", "The d shell of Sc is wide enough to take in part of the neighbours' states, so its weight in the filled states can be too high.", "These states are calculated without spin–orbit coupling, which would split Te 5p.", "The remaining notes are on the crystal's structure and ground state.", "The gap in r²SCAN is typically 20 to 30% too narrow, by our tests."], "values": {"filled_shells": {"K 3p": {"electrons_per_atom": 6.0, "centre_eV": -10.44, "lower_mark_eV": -10.5, "upper_mark_eV": -10.3}, "Sc 3d": {"electrons_per_atom": 1.1, "centre_eV": -2.61, "lower_mark_eV": -5.8, "upper_mark_eV": -0.7}, "Te 5s": {"electrons_per_atom": 0.7, "centre_eV": -9.55, "lower_mark_eV": -11.0, "upper_mark_eV": -6.9}, "Te 5p": {"electrons_per_atom": 1.3, "centre_eV": -5.34, "lower_mark_eV": -7.7, "upper_mark_eV": -3.2}, "O 2p": {"electrons_per_atom": 5.0, "centre_eV": -2.26, "lower_mark_eV": -6.0, "upper_mark_eV": -0.4}}, "shares_within_0.3_eV_of_the_valence_band_top_percent": {"O 2p": 96, "Sc 3d": 1, "Te 5p": 1, "the rest": 2}, "shares_within_0.3_eV_of_the_conduction_band_bottom_percent": {"O 2p": 42, "Te 5s": 30, "Sc 3d": 2, "Te 5p": 1, "the rest": 25}, "shares_of_the_highest_filled_state_percent": {"O 2p": 97, "Te 5p": 1, "Sc 3d": 1, "the rest": 2}, "shares_of_the_lowest_empty_state_percent": {"O 2p": 39, "Te 5s": 29, "Sc 3d": 1, "Te 5p": 1, "the rest": 30}}, "structure": {"cell": {"a": 10.503, "b": 10.257, "c": 7.162, "beta": 129.99}, "sites": [["K", "4e", 0, 0.2009, 0.25], ["Sc", "4e", 0, 0.7923, 0.25], ["Te", "8f", 0.1959, 0.4907, 0.702], ["O", "8f", 0.018, 0.3864, 0.9595], ["O", "8f", 0.121, 0.0916, 0.6805], ["O", "8f", 0.1873, 0.4227, 0.4378], ["O", "8f", 0.2071, 0.1615, 0.1209]], "relaxed_in": "r²SCAN", "starting_structure": "a guess, made by putting other elements into another crystal's structure, and relaxing or resizing it with learned potentials"}, "ground_state": {"method": "r²SCAN", "program": "our DFT code", "energy_above_hull_meV_per_atom": 0, "magnetic_order": "none"}, "notes_on_the_results": {"notes": ["The highest energy at which K 3p holds most of the states is −10.27 eV, with no empty range between that and the next filled states."]}, "run_times": {"this_property": ["Our DFT code, r²SCAN single point with density of states (24 atoms, 80 k-points, 810-point k-mesh for the density of states): 56 s on 16 vCPUs (Intel Xeon)."]}}